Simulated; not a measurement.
{"formula": "Fr2Hg3Ge2S8", "space_group": "P-1", "property": "Bader charges", "method": {"name": "r²SCAN+rVV10, with Bader's analysis of the density", "program": "our DFT code", "known_error": "In our tests on over 100 crystals, our DFT code's and VASP's mean charges of an element differed by 0.01 e in the median, and by about 0.3 e at most, in perchlorates, where our DFT code's match a calculation with all the electrons."}, "notes": ["Sites are numbered by element in the order of the structure's list, and are given only where an element's atoms differ by 0.05 e or more.", "A Bader charge is not an oxidation state: in a salt it's usually smaller, and in an alloy it also counts how the atoms share the space.", "Our own script averages the atoms' charges, and gives any maximum of the density on a bond between two like atoms of a non-metal or metalloid to those atoms.", "The values leave out spin–orbit coupling.", "The remaining notes are on the crystal's structure and ground state.", "Nearly all the compounds of Fr from which the hull is built are copies of like elements' compounds, so a missing competing phase is likelier than usual.", "The gap in r²SCAN+rVV10 is typically 20 to 30% too narrow, by our tests."], "values": {"mean_charges_e": {"Fr": 0.85, "Hg": 0.54, "Ge": 1.43, "S": -0.77}, "charges_of_unlike_sites_e": {"S1": -0.69, "S2": -0.8, "S3": -0.83, "S4": -0.77}, "mean_basin_volumes_Å3": {"Fr": 41.9, "Hg": 25.2, "Ge": 12.6, "S": 30.0}}, "structure": {"cell": {"a": 6.633, "b": 7.838, "c": 9.102, "alpha": 107.71, "beta": 92.42, "gamma": 107.71}, "sites": [["Fr", "2i", 0.3935, 0.546, 0.755], ["Hg", "1a", 0, 0, 0], ["Hg", "2i", 0.1931, 0.9293, 0.6155], ["Ge", "2i", 0.2339, 0.8379, 0.2378], ["S", "2i", -0.0013, 0.7063, 0.016], ["S", "2i", 0.1732, 0.6508, 0.3821], ["S", "2i", 0.2108, 0.1177, 0.3738], ["S", "2i", 0.4511, 0.1298, 0.8463]], "relaxed_in": "r²SCAN+rVV10", "starting_structure": "a guess, made by putting other elements into another crystal's structure, with its cell estimated from like compounds, by learned potentials and a fit to DFT's volumes"}, "ground_state": {"method": "r²SCAN+rVV10", "program": "our DFT code", "energy_above_hull_meV_per_atom": 0, "magnetic_order": "none"}, "run_times": {"this_property": ["Our DFT code, r²SCAN+rVV10 single point with Bader charges (15 atoms, 100 k-points): 35 s on 16 vCPUs (Intel Xeon)."]}}